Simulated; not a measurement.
{"property": "ideal tensile strength", "host": "Co", "host_structure": "fcc", "load": "tension along [1 1 0]", "series": ["Ideal strengths of fcc Co", "The ideal strength of fcc crystals in tension along [1 1 0]"], "definition": "The crystal is stretched along [1 1 0], which is z, with its atoms and the other five stresses relaxed. The x axis is along [0 0 1]. The ideal strength is the first peak of the true stress against the engineering strain, along a path that keeps the cell's periodicity and the symmetry that the load leaves. It is an upper bound for a crystal with no defects, and real ones usually fail far below it.", "method": "PBEsol, r²SCAN and RPBE each relaxed the crystal and followed its own path, in VASP 6.6.1 (a patched build), in a cell of 1 atom with 27,000 k-points and Methfessel–Paxton smearing of 0.16 eV. All values are from plane waves to 600 eV and the PAW dataset Co_sv_GW. Stresses were corrected for the basis's Pulay stress. An optimiser of ours relaxed whatever the load's symmetry leaves free, until what was left should change the stress by about 1% or 0.02 GPa, though a point, even the peak, can be some 6% high where the crystal is about to give way. The highest point was then nudged, within that symmetry, and relaxed again more tightly. A fall of under 2% or 0.12 GPa isn't counted as a peak. The peak is the highest calculated point, so its strain can be off by half a step, and its stress can be about 2% low. The runs had collinear spin, from a ferromagnetic start. PBEsol's path was tested near its highest stress, and further back if it was unstable there. The test took the phonons by finite displacements (Phonopy), at the 32 wavevectors of a supercell of 32 atoms with 250 k-points, and long waves in every direction from the elastic constants under that stress. It misses instabilities at other wavevectors, and any that has healed by that strain. Wavevectors are in the conventional cell's reciprocal vectors. There is no spin–orbit coupling, zero-point motion or temperature.", "known_errors": "On the cases calculated so far, the main method missed its check against published measurements, most of them taken from abstracts or at second hand: the limit in tension should be at least the strength of the best whiskers, nanowires and sheets, and was 2.4 times that at the median of 31 axes. But it was over 10% below in 5, mostly fcc metals along [1 1 0], whose measurements are themselves doubtful. Over all, the order was right in 84% of the pairs whose measurements differ by over 30%. In a sample of cases, a finer k-mesh with less smearing moved most peaks by under 1%, but several metals' by up to 7%. Where a curve pauses, the mesh can also decide whether that pause counts as the first peak, and so change the value severalfold. Single points in a second code, our DFT code, on the same structures gave most peak stresses within 2%, and all over 1 GPa within 6%. A metal's first slope is less certain than its peak. r²SCAN overstates ferromagnetic metals' moments, so PBEsol is the main method here.", "peak_stress_GPa": {"PBEsol": 13.9, "r2SCAN": 10.9, "RPBE": 9.34}, "agreement": "The methods span 4.56 GPa, or 40% of their mean size.", "strain_at_the_peak_percent": {"PBEsol": 8.6, "r2SCAN": 6.9, "RPBE": 6.8}, "how_the_path_ends": {"PBEsol, r2SCAN and RPBE": "The stress passes through a smooth peak."}, "earlier_instability": "In PBEsol the path becomes unstable at about 5.5% strain and 11.9 GPa, which is 86% of its highest stress, by a soft phonon at q = (0.5, 0.5, -0.5). Beyond that the crystal would leave this path. It may fail there, or turn into a less symmetric form that carries more, which wasn't followed.", "peak_stress_over_modulus_under_this_load_PBEsol": 0.042, "unstrained_crystal": {"space_group": "Fm-3m (225)", "conventional_cell_to_which_the_indices_refer": {"PBEsol": {"a_ang": 3.468}, "r2SCAN": {"a_ang": 3.511}, "RPBE": {"a_ang": 3.555}}, "modulus_under_this_load_from_the_elastic_constants_PBEsol_GPa": 327, "the_same_from_a_parabola_through_the_path's_first_three_points_PBEsol_GPa": 327, "structure_PBEsol": {"cell_ang": [[1.734, -1.226, 1.226], [1.734, 1.226, 1.226], [0.0, 0.0, 2.452]], "atoms_ang": ["Co 0.000 0.000 0.000"]}}, "path_PBEsol": {"columns": ["strain_percent", "stress_GPa", "energy_meV_per_atom", "volume_change_percent", "strain_along_x_percent", "strain_along_y_percent", "the_Co–Co_bond_that_stretches_most_ang", "moment_muB_per_cell"], "rows": ["0.0 | 0.01 | 0.0 | 0.0 | 0.0 | 0.0 | 2.452 | 1.61", "1.0 | 3.07 | 1.1 | 0.4 | -0.6 | 0.0 | 2.477 | 1.61", "2.5 | 6.85 | 6.0 | 1.1 | -1.5 | 0.1 | 2.514 | 1.62", "5.0 | 11.4 | 20.8 | 1.9 | -3.4 | 0.5 | 2.575 | 1.63", "6.2 | 12.8 | 30.3 | 2.3 | -4.5 | 0.8 | 2.606 | 1.63", "7.5 | 13.6 | 40.6 | 2.6 | -5.6 | 1.1 | 2.636 | 1.64", "8.6 | 13.9 | 50.0 | 2.7 | -6.8 | 1.5 | 2.663 | 1.64", "10.0 | 13.5 | 61.7 | 2.9 | -8.3 | 2.0 | 2.698 | 1.65", "12.5 | 9.5 | 79.7 | 2.6 | -11.8 | 3.5 | 2.759 | 1.67"]}, "tests_of_stability_PBEsol": {"columns": ["strain_percent", "lowest_phonon", "stiffness_of_the_softest_long_wave_GPa"], "rows": ["5.0 | 1.29 THz at q = (0.5, 0.5, -0.5) | 42.1", "6.2 | 1.55i THz at q = (0.5, 0.5, -0.5) | 30.5", "7.5 | 2.55i THz at q = (0.5, 0.5, -0.5) | 21.1"]}, "path_r2SCAN_strain_percent_and_stress_GPa": "0.0 0.01; 1.0 2.77; 2.5 6.07; 5.0 9.9; 6.2 10.8; 6.9 10.9; 7.5 10.8", "path_RPBE_strain_percent_and_stress_GPa": "0.0 0.0; 1.0 2.46; 2.5 5.48; 5.0 8.72; 6.2 9.3; 6.8 9.34; 7.5 9.25; 8.1 9.11; 8.8 8.89; 10.0 7.66", "at_the_highest_stress_PBEsol": {"space_group": "Immm (71)", "stresses_xx_yy_zz_yz_xz_xy_GPa_tension_positive": [0.0, -0.03, 13.9, 0.0, 0.0, 0.0], "bonds_in_the_cell_with_their_lengths_unstrained_and_here_ang": ["1 Co–Co: 2.45 to 2.66", "1 Co–Co: 2.45 to 2.49", "4 Co–Co: 2.45 to 2.44"], "structure": {"cell_ang": [[1.617, -1.244, 1.332], [1.617, 1.244, 1.332], [0.0, 0.0, 2.663]], "atoms_ang": ["Co 0.000 0.000 0.000"]}}, "run_times": ["PBEsol relaxation of the crystal, in VASP (1 atoms): 132 s on 16 vCPUs (AMD EPYC).", "PBEsol relaxations along the path, in VASP, 2 runs (1 atoms): 696 to 1,526 s each on 16 vCPUs (AMD EPYC, Intel Xeon).", "PBEsol phonons and stiffness of the unstrained crystal, in VASP (32 atoms): 4,375 s on 32 vCPUs (AMD EPYC).", "PBEsol phonons and stiffness of the strained crystal, in VASP, 3 runs (32 atoms): 9,111 to 15,420 s each on 32 vCPUs (AMD EPYC, Intel Xeon).", "r²SCAN relaxation of the crystal, in VASP (1 atoms): 196 s on 16 vCPUs (AMD EPYC).", "r²SCAN relaxations along the path, in VASP, 4 runs (1 atoms): 1,147 to 1,613 s each on 16 vCPUs (AMD EPYC, Intel Xeon).", "RPBE relaxation of the crystal, in VASP (1 atoms): 104 s on 16 vCPUs (AMD EPYC).", "RPBE relaxations along the path, in VASP, 3 runs (1 atoms): 650 to 1,503 s each on 16 vCPUs (AMD EPYC, Intel Xeon)."]}